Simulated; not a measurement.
{"formula": "Zr9Mo4Ir", "space_group": "P6_3/mmc", "property": "Bader charges", "method": {"name": "r²SCAN, with Bader's analysis of the density", "program": "our DFT code", "known_error": "In our tests on over 100 crystals, our DFT code's and VASP's mean charges of an element differed by 0.01 e in the median, and by about 0.3 e at most, in perchlorates, where our DFT code's match a calculation with all the electrons."}, "notes": ["Sites are numbered by element in the order of the structure's list, and are given only where an element's atoms differ by 0.05 e or more.", "A Bader charge is not an oxidation state: in a salt it's usually smaller, and in an alloy it also counts how the atoms share the space.", "Our own script averages the atoms' charges, and gives any maximum of the density on a bond between two like atoms of a non-metal or metalloid to those atoms.", "Electrons between the atoms, as in an electride, count as an atom's unless the density has a maximum there.", "The values leave out spin–orbit coupling."], "values": {"mean_charges_e": {"Zr": 0.88, "Mo": -1.31, "Ir": -2.72}, "charges_of_unlike_sites_e": {"Zr1": 0.63, "Zr2": 1.01, "Mo1": -0.69, "Mo2": -1.51}, "mean_basin_volumes_Å3": {"Zr": 18.6, "Mo": 23.1, "Ir": 29.0}}, "structure": {"cell": {"a": 8.873, "c": 8.466}, "sites": [["Zr", "6h", 0.5427, 0.0854, 0.25], ["Zr", "12k", 0.1978, 0.3956, 0.0542], ["Mo", "2a", 0, 0, 0], ["Mo", "6h", 0.8909, 0.7818, 0.25], ["Ir", "2c", "1/3", "2/3", 0.25]], "relaxed_in": "r²SCAN", "starting_structure": "a guess, made by putting other elements into another crystal's structure, and relaxing or resizing it with learned potentials"}, "ground_state": {"method": "r²SCAN", "program": "our DFT code", "energy_above_hull_meV_per_atom": 19, "magnetic_order": "none"}, "run_times": {"this_property": ["Our DFT code, r²SCAN single point with Bader charges (28 atoms, 6×6×6 k-mesh): 71 s on 16 vCPUs (Intel Xeon)."]}}